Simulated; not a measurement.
{"formula": "La6ZnGe2S14", "space_group": "P3", "property": "Raman spectrum", "method": {"name": "harmonic modes at Γ, from force constants, Born charges and Raman tensors by perturbation theory in r²SCAN, with Placzek's formula for a powder's areas at 532 nm and 300 K, off resonance", "program": "The DFT code, with our own scripts for the modes, their symmetries and their areas", "known_error": "In our tests on 40 insulators, half of 110 measured Raman lines were met within 1.4%, and nine in ten within 7%; the line of largest area was the one that is measured strongest in 8 of 10 crystals (whose spectra we took from memory), and no efficiency was set against a measured one."}, "notes": ["Strongest means of largest area. Widths aren't calculated, and a narrow line may stand taller.", "Only a few kinds of bond are examined in naming a mode's motion, so it may also stretch others.", "Stability away from Γ wasn't calculated.", "The remaining notes are on the crystal's structure and ground state.", "The gap in r²SCAN is typically 20 to 30% too narrow, by our tests."], "caution": "Some of these results are doubtful; see the notes after them.", "values": {"lines_allowed_by_symmetry": 44, "strongest_line_cm-1": 364, "strongest_line_percent_of_area": 37, "strongest_line_efficiency_1e-9_per_cm_per_sr": 1100, "total_efficiency_1e-9_per_cm_per_sr": 2800, "lines": [{"frequency_cm-1": 33, "symmetry": "A", "area_percent_of_strongest": null, "kinetic_energy_and_motion": "Zn 78%, La 17%; stretches Zn–S"}, {"frequency_cm-1": 52, "symmetry": "A", "area_percent_of_strongest": 2, "kinetic_energy_and_motion": "La 84%, S 16%"}, {"frequency_cm-1": 63, "symmetry": "E", "area_percent_of_strongest": "<1", "kinetic_energy_and_motion": "La 52%, S 29%"}, {"frequency_cm-1": 77, "symmetry": "E", "area_percent_of_strongest": "<1", "kinetic_energy_and_motion": "La 79%"}, {"frequency_cm-1": 83, "symmetry": "E", "area_percent_of_strongest": "<1", "kinetic_energy_and_motion": "La 68%, Zn 22%"}, {"frequency_cm-1": 85, "symmetry": "A", "area_percent_of_strongest": 2, "kinetic_energy_and_motion": "La 62%, S 19%, Ge 17%"}, {"frequency_cm-1": 89, "symmetry": "E", "area_percent_of_strongest": 1, "kinetic_energy_and_motion": "La 74%"}, {"frequency_cm-1": 98, "symmetry": "A", "area_percent_of_strongest": "<1", "kinetic_energy_and_motion": "La 83%"}, {"frequency_cm-1": 104, "symmetry": "E", "area_percent_of_strongest": "<1", "kinetic_energy_and_motion": "La 80%"}, {"frequency_cm-1": 113, "symmetry": "E", "area_percent_of_strongest": 5, "kinetic_energy_and_motion": "Ge 35%, S 33%, La 26%"}, {"frequency_cm-1": 115, "symmetry": "A", "area_percent_of_strongest": 7, "kinetic_energy_and_motion": "S 65%, Ge 22%"}, {"frequency_cm-1": 117, "symmetry": "E", "area_percent_of_strongest": 4, "kinetic_energy_and_motion": "Ge 39%, S 34%, La 26%"}, {"frequency_cm-1": 128, "symmetry": "A", "area_percent_of_strongest": "<1", "kinetic_energy_and_motion": "La 60%, S 24%"}, {"frequency_cm-1": 133, "symmetry": "E", "area_percent_of_strongest": 7, "kinetic_energy_and_motion": "La 51%, S 27%, Zn 18%"}, {"frequency_cm-1": 136, "symmetry": "A", "area_percent_of_strongest": 1, "kinetic_energy_and_motion": "La 52%, S 42%"}, {"frequency_cm-1": 143, "symmetry": "E", "area_percent_of_strongest": 2, "kinetic_energy_and_motion": "S 75%, La 23%"}, {"frequency_cm-1": 145, "symmetry": "A", "area_percent_of_strongest": 1, "kinetic_energy_and_motion": "La 41%, S 33%, Ge 26%"}, {"frequency_cm-1": 159, "symmetry": "E", "area_percent_of_strongest": 13, "kinetic_energy_and_motion": "S 79%"}, {"frequency_cm-1": 160, "symmetry": "A", "area_percent_of_strongest": 6, "kinetic_energy_and_motion": "La 87%"}, {"frequency_cm-1": 167, "symmetry": "E", "area_percent_of_strongest": 3, "kinetic_energy_and_motion": "S 87%"}, {"frequency_cm-1": 172, "symmetry": "E", "area_percent_of_strongest": 2, "kinetic_energy_and_motion": "S 86%"}, {"frequency_cm-1": 180, "symmetry": "E", "area_percent_of_strongest": 8, "kinetic_energy_and_motion": "S 85%"}, {"frequency_cm-1": 187, "symmetry": "A", "area_percent_of_strongest": "<1", "kinetic_energy_and_motion": "S 84%"}, {"frequency_cm-1": 189, "symmetry": "A", "area_percent_of_strongest": "<1", "kinetic_energy_and_motion": "S 90%"}, {"frequency_cm-1": 197, "symmetry": "A", "area_percent_of_strongest": "<1", "kinetic_energy_and_motion": "S 86%; turns GeS₄ groups"}, {"frequency_cm-1": 206, "symmetry": "E", "area_percent_of_strongest": 32, "kinetic_energy_and_motion": "S 92%; bends GeS₄ groups"}, {"frequency_cm-1": 208, "symmetry": "E", "area_percent_of_strongest": 11, "kinetic_energy_and_motion": "S 92%; bends GeS₄ groups"}, {"frequency_cm-1": 214, "symmetry": "A", "area_percent_of_strongest": "<1", "kinetic_energy_and_motion": "S 92%"}, {"frequency_cm-1": 218, "symmetry": "E", "area_percent_of_strongest": 3, "kinetic_energy_and_motion": "S 96%"}, {"frequency_cm-1": 233, "symmetry": "A", "area_percent_of_strongest": 2, "kinetic_energy_and_motion": "S 87%"}, {"frequency_cm-1": 246, "symmetry": "A", "area_percent_of_strongest": 7, "kinetic_energy_and_motion": "S 89%"}, {"frequency_cm-1": 249, "symmetry": "A", "area_percent_of_strongest": 1, "kinetic_energy_and_motion": "S 89%"}, {"frequency_cm-1": 253, "symmetry": "E", "area_percent_of_strongest": "<1", "kinetic_energy_and_motion": "S 90%"}, {"frequency_cm-1": 258, "symmetry": "A", "area_percent_of_strongest": 2, "kinetic_energy_and_motion": "S 94%"}, {"frequency_cm-1": 259, "symmetry": "E", "area_percent_of_strongest": 16, "kinetic_energy_and_motion": "S 93%; bends GeS₄ groups"}, {"frequency_cm-1": 272, "symmetry": "A", "area_percent_of_strongest": "<1", "kinetic_energy_and_motion": "S 93%"}, {"frequency_cm-1": 289, "symmetry": "E", "area_percent_of_strongest": 3, "kinetic_energy_and_motion": "S 96%"}, {"frequency_cm-1": 301, "symmetry": "E", "area_percent_of_strongest": "<1", "kinetic_energy_and_motion": "S 96%"}, {"frequency_cm-1": 363, "symmetry": "A", "area_percent_of_strongest": 1, "kinetic_energy_and_motion": "S 98%; stretches Ge–S symmetrically"}, {"frequency_cm-1": 364, "symmetry": "A", "area_percent_of_strongest": 100, "kinetic_energy_and_motion": "S 99%; stretches Ge–S symmetrically"}, {"frequency_cm-1": 370, "symmetry": "E", "area_percent_of_strongest": 2, "kinetic_energy_and_motion": "S 70%, Ge 30%; stretches Ge–S antisymmetrically"}, {"frequency_cm-1": 385, "symmetry": "E", "area_percent_of_strongest": 6, "kinetic_energy_and_motion": "S 68%, Ge 31%; stretches Ge–S antisymmetrically"}, {"frequency_cm-1": 422, "symmetry": "A", "area_percent_of_strongest": 4, "kinetic_energy_and_motion": "S 72%, Ge 28%; stretches Ge–S antisymmetrically"}, {"frequency_cm-1": 426, "symmetry": "A", "area_percent_of_strongest": 4, "kinetic_energy_and_motion": "S 71%, Ge 29%; stretches Ge–S antisymmetrically"}], "optical_modes_by_where_symmetry_allows_them": {"Raman and infrared": "22A + 22E"}, "mean_electronic_permittivity": 6.53}, "structure": {"cell": {"a": 10.365, "c": 5.853}, "sites": [["La", "3d", 0.125, 0.3547, 0], ["La", "3d", 0.357, 0.2301, 0.4952], ["Zn", "1a", 0, 0, 0.7433], ["Ge", "1b", "1/3", "2/3", 0.4188], ["Ge", "1c", "2/3", "1/3", 0.91], ["S", "1b", "1/3", "2/3", 0.7905], ["S", "1c", "2/3", "1/3", 0.2827], ["S", "3d", 0.0868, 0.2418, 0.5277], ["S", "3d", 0.1082, 0.5868, 0.2696], ["S", "3d", 0.2442, 0.159, 1.0015], ["S", "3d", 0.522, 0.1077, 0.7632]], "relaxed_in": "r²SCAN", "starting_structure": "a guess, made by putting other elements into another crystal's structure, and relaxing or resizing it with learned potentials"}, "ground_state": {"method": "r²SCAN", "program": "dft", "energy_above_hull_meV_per_atom": 0, "magnetic_order": "none"}, "notes_on_the_results": {"notes": ["Its lines under 50 cm⁻¹ aren't counted among the strongest, in the shares or in the efficiencies. They lie close to the laser's own line, and their areas go nearly as the inverse square of an unsure frequency. As calculated, and in percent of the strongest line above 50 cm⁻¹, the area is 2 at 33 cm⁻¹.", "In the vibration at 364 cm⁻¹, with the largest move of an atom taken as 0.1 Å, the first-order changes of length include +0.04 to +0.10 Å for Ge–S (2.18 to 2.23 Å long, and changing most at 2.22) and −0.06 to +0.01 Å for La–S (2.85 to 3.26 Å long, and changing most at 3.10).", "For the three strongest lines above 50 cm⁻¹, the sites with at least 15% of the kinetic energy are: S6 (51%) and S4 (34%) in the A line at 364 cm⁻¹; S4 (56%) and S1 (19%) in the E line at 206 cm⁻¹; S6 (35%) and S4 (35%) in the E line at 259 cm⁻¹. An element's sites are numbered in the structure's order.", "With a least direct gap of only 2.45 eV in r²SCAN, the Raman strengths are rough, and in our test a gap of 1.2 eV gave ZnO the wrong strongest line. They grow fast as a gap narrows, so any error in the gap shows in them, and a laser of 2.33 eV that is near the real gap, or above it, gives other strengths, by resonance.", "Polar modes are given at their transverse frequencies, with only the Raman area that is scattered within about 15 cm⁻¹ of those. Their longitudinal and oblique waves scatter at other frequencies, up to 436 cm⁻¹, and are left out of the lines, the total and the shares."]}, "run_times": {"this_property": ["r²SCAN DFPT Γ-point phonons, permittivity and Born charges with their ground state (23 atoms, 36 k-points, further k-points of its own for the field's response): 3.3 min on 16 vCPUs (Intel Xeon).", "r²SCAN DFPT Γ-point phonons with their ground state (23 atoms, 144 k-points): 10 min on 16 vCPUs (Intel Xeon).", "r²SCAN DFPT Raman tensors and χ⁽²⁾ with their ground state (23 atoms, 36 k-points, 45-point k-mesh for the density and further k-points of its own for the field's response): 2.6 min on 16 vCPUs (AMD EPYC).", "Together these used 4.2 vCPU-hours."]}}